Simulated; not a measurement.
{"material": "F-43m GaSb(110) on P2/c ScTaO₄(110)", "family": "junctions of semiconductors and insulators", "design": {"substrate": "ScTaO4", "film": "GaSb", "fit": 1}, "method": "One abrupt interface between two stoichiometric slabs in vacuum, at 0 K, with the film strained to the substrate. Indices are on the axes of each space group's standard setting. Each crystal was relaxed beforehand in r²SCAN+rVV10 in VASP. The learned potential PET-MAD ranked its faces and endings, and with D3 chose the arrangement, and but for magnetic metals and some other magnets set the film's thinning and inner displacements and each slab's far face, which DFT holds as they are. r²SCAN+rVV10 in our DFT code (PAW, 480 eV, dipole correction) relaxed up to 6 Å on each side of the interface, and the same atoms of each slab alone, for up to three pairs of endings. The values are those of the pair with the highest work of separation less the cost of its two cuts, which is the potential's less what the bare slabs gain in DFT. Band edges are those of the unstrained bulk crystals in HSE06, plus any spin–orbit shift from r²SCAN in VASP, lined up by the atoms' potentials in each slab's middle, and followed to the interface along any field there.", "check_against_measurements": {"summary": "The valence offsets were compared with published measurements on 103 pairs, whatever face was measured, and the conduction offsets on 40, many of them derived from measured gaps. They were 0.91 and 0.93 eV off (root mean square). Half of the valence offsets were within 0.38 eV, but 19 missed by over 1 eV, and the worst by 3.9 eV. Sorted afterwards, those with a face that is said to be made neutral by a partly filled plane, or with a warning of a field, did no better than predicting no change, and those with a gap of over 6 eV were about 1.2 eV off. The work and the dipole are unchecked. About a fifth of the library was added after this comparison: most of its magnets, ordered alloys and semimetals, every crystal of over 24 atoms, and those with Pr, Nd or a noble gas.", "properties": {"valence offset": {"bar": "missed, with a mean error in a change of 0.92 eV, against a bar of 0.35 and 1.76 for predicting no change", "least_change_taken_as_resolved": "0.95 eV"}, "conduction offset": {"bar": "missed, with a mean error in a change of 0.70 eV, against a bar of 0.35 and 1.42 for predicting no change", "least_change_taken_as_resolved": "0.95 eV"}}}, "known_limit": "Our DFT code often warns that a k-mesh, which is shifted off Γ, lacks the crystal's symmetry. For 107 bulk crystals with that warning, the HSE06 gaps were within 0.1 eV of VASP's. Its effect on the slabs is untested.", "warnings": ["Nothing tests how far the two crystals would react in time, or whether this interface could be grown. Other faces, endings or oxygen contents can give very different values."], "caution": "Some of these results are doubtful; see the notes after them.", "substrate": {"formula": "ScTaO4", "space_group": "P2/c", "lattice_lengths_A": [4.803, 5.675, 5.108], "face": "(110)", "cells_in_the_ending": 1, "outer_planes_before_relaxing": "ScTaO₂, O₂ at 0.8 Å, O₂ at 2.0 Å, ScTaO₂ at 2.7 Å", "on_the_relaxed_bare_face": "each element's outermost atom lies at a depth of 0.0 Å for O, 0.6 Å for Sc and 0.7 Å for Ta", "hse06_gap_eV": 5.79, "r2scan_rvv10_gap_without_spin_orbit_coupling_eV": 4.66, "spin_orbit_coupling_included": true, "bare_ionisation_energy_eV": 8.08, "bare_electron_affinity_eV": 2.29}, "film": {"formula": "GaSb", "space_group": "F-43m", "lattice_lengths_A": [6.11, 6.11, 6.11], "face": "(110)", "cells_in_the_ending": 1, "outer_planes_before_relaxing": "GaSb, GaSb at 2.2 Å", "on_the_relaxed_bare_face": "each element's outermost atom lies at a depth of 0.0 Å for Sb and 0.8 Å for Ga", "note": "The lattice lengths are the unstrained crystal's, and the bare levels the strained film's.", "hse06_gap_eV": 0.61, "r2scan_rvv10_gap_without_spin_orbit_coupling_eV": 0.49, "spin_orbit_coupling_included": true, "bare_ionisation_energy_eV": 4.51, "bare_electron_affinity_eV": 3.89}, "fit": "3 cells of GaSb(110) on 2 of ScTaO₄(110), with [1-1-2] along [1-10], in 76.0 Å² and 186 atoms; the film is strained by −0.4% and −3.7% in the plane and +1.5% along its normal", "values": {"valence_offset_eV": 4.23, "conduction_offset_eV": -0.95, "work_of_separation_J_per_m2": 0.42, "shortest_distance_across_A": 1.89, "interface_dipole_eV": 0.65, "alignment": "straddling (type I), with the lower conduction edge in GaSb and the higher valence edge in GaSb"}, "standard_errors": {}, "definitions": {"valence_offset_eV": "The film's valence edge less the substrate's.", "conduction_offset_eV": "The film's conduction edge less the substrate's.", "work_of_separation_J_per_m2": "The energy to part the interface into two relaxed slabs, with the film still strained.", "shortest_distance_across_A": "The shortest distance between an atom of the substrate and one of the film.", "interface_dipole_eV": "How far joining raises the film's levels against the substrate's, from where a common vacuum level puts them."}, "search": ["the learned potential PET-MAD, with D3's dispersion, relaxed 32 placings, and has a work of separation of 0.40 J/m² for this one", "ScTaO₄ ends, before relaxing and in one cell of its face, in ScTaO₂, O₂ at 0.8 Å, O₂ at 2.0 Å, ScTaO₂ at 2.7 Å", "GaSb ends, before relaxing and in one cell of its face, in GaSb, GaSb at 2.2 Å"], "other_endings": [], "bonding": "shortest distance across 1.89 Å (Ga–O, the film's atom first); contacts within 1.17 times their covalent radii and 0.7 Å of both atoms' shortest: Ga–O 2.6 per nm² at 1.89–2.04 Å, Sb–Sc 1.3 per nm² at 2.94 Å, Sb–Ta 1.3 per nm² at 3.06 Å", "structure": {"cell_A": [[-0.122, 7.434, 0.0], [-10.217, 0.0, 0.0], [0.0, 0.0, 56.0]], "symbols": "O O Sc Ta O O O O Ta Sc O O O O Sc Ta O O O O Ta Sc O O O O Sc Ta O O O O Ta Sc O O O O Sc Ta O O O O Sc Ta O O O O Sc Ta O O O O Ta Sc O O O O Sc Ta O O O O Ta Sc O O O O Sc Ta O O O O Ta Sc O O O O Sc Ta O O O O Ta Sc O O O O Sc Ta O O O O Sc Ta O O O O Sc Ta O O O O Ta Sc O O Ga Sb Ga Sb Ga Sb Ga Sb Ga Sb Ga Sb Ga Sb Ga Sb Ga Sb Ga Sb Ga Sb Ga Sb Ga Sb Ga Sb Ga Sb Ga Sb Ga Sb Ga Sb Ga Sb Ga Sb Ga Sb Ga Sb Ga Sb Ga Sb Ga Sb Ga Sb Ga Sb Ga Sb Ga Sb Ga Sb Ga Sb Ga Sb Ga Sb", "substrate_atoms": 120, "positions_from_the_learned_potential_A": [[-3.29, 4.35, 6.77], [-3.74, 0.9, 6.7], [-3.51, 6.35, 7.34], [-3.76, 2.64, 7.45], [-5.49, 3.02, 7.86], [-1.76, 6.92, 7.96], [-2.88, 2.36, 9.08], [-4.5, 6.03, 9.09], [-1.08, 6.92, 9.68], [-1.08, 3.19, 9.73], [-0.23, 1.21, 9.93], [-1.99, 5.03, 9.97], [-2.73, 7.32, 10.74], [-4.44, 3.72, 10.78], [-3.61, 1.68, 11.0], [-3.64, 5.41, 11.0], [-0.16, 6.38, 11.53], [-1.89, 2.67, 11.65], [-2.89, 5.33, 12.73], [-4.57, 1.63, 12.83], [-1.09, 2.62, 13.36], [-1.16, 6.33, 13.36], [-0.33, 4.33, 13.57], [-2.02, 0.71, 13.6], [-2.73, 2.98, 14.42], [-4.53, 6.79, 14.46], [-3.71, 4.8, 14.66], [-3.65, 1.08, 14.66], [-0.17, 2.07, 15.2], [-1.98, 5.8, 15.3], [-2.89, 1.0, 16.39], [-4.69, 4.73, 16.49], [-1.22, 5.72, 17.03], [-1.16, 2.0, 17.03], [-0.33, 0.0, 17.23], [-2.14, 3.81, 17.26], [-2.85, 6.08, 18.09], [-4.53, 2.46, 18.12], [-3.71, 0.46, 18.33], [-3.77, 4.18, 18.33], [-0.29, 5.17, 18.86], [-1.98, 1.47, 18.96], [-2.97, 4.1, 20.05], [-4.67, 0.45, 20.18], [-1.25, 5.13, 20.66], [-1.18, 1.42, 20.67], [-0.44, 3.14, 20.88], [-2.25, 6.94, 20.95], [-2.75, 1.76, 21.89], [-4.68, 5.56, 21.76], [-3.78, 3.57, 21.92], [-3.9, 7.25, 21.97], [-0.23, 0.94, 22.5], [-2.12, 4.61, 22.6], [-3.23, 7.23, 23.72], [-4.59, 3.59, 23.76], [-1.04, 4.76, 24.13], [-1.44, 0.7, 24.1], [-0.6, 6.53, 24.47], [-1.98, 4.16, 25.57], [-8.39, 4.35, 6.77], [-8.85, 0.9, 6.7], [-8.62, 6.35, 7.34], [-8.87, 2.64, 7.45], [-0.38, 3.02, 7.86], [-6.87, 6.92, 7.96], [-7.98, 2.36, 9.08], [-9.61, 6.03, 9.09], [-6.19, 6.92, 9.68], [-6.19, 3.19, 9.73], [-5.34, 1.21, 9.93], [-7.1, 5.03, 9.97], [-7.84, 7.32, 10.74], [-9.55, 3.72, 10.78], [-8.72, 1.68, 11.0], [-8.75, 5.41, 11.0], [-5.27, 6.38, 11.53], [-7.0, 2.67, 11.65], [-7.99, 5.33, 12.73], [-9.68, 1.63, 12.83], [-6.2, 2.62, 13.36], [-6.26, 6.33, 13.36], [-5.44, 4.33, 13.57], [-7.13, 0.71, 13.6], [-7.83, 2.98, 14.42], [-9.64, 6.79, 14.46], [-8.82, 4.8, 14.66], [-8.76, 1.08, 14.66], [-5.28, 2.07, 15.2], [-7.09, 5.8, 15.3], [-7.99, 1.0, 16.39], [-9.8, 4.73, 16.49], [-6.32, 5.72, 17.03], [-6.26, 2.0, 17.03], [-5.44, 0.0, 17.23], [-7.25, 3.81, 17.26], [-7.96, 6.08, 18.09], [-9.64, 2.46, 18.12], [-8.82, 0.46, 18.33], [-8.88, 4.18, 18.33], [-5.4, 5.17, 18.86], [-7.09, 1.47, 18.96], [-8.13, 4.12, 20.08], [-9.82, 0.38, 20.15], [-6.4, 5.08, 20.68], [-6.34, 1.4, 20.68], [-5.55, 3.1, 20.9], [-7.38, 6.9, 20.93], [-7.95, 1.76, 21.73], [-9.82, 5.56, 21.9], [-8.93, 3.55, 22.04], [-8.99, 7.28, 22.02], [-5.43, 0.77, 22.56], [-7.17, 4.5, 22.71], [-8.2, 7.23, 23.68], [-9.89, 3.53, 23.85], [-6.23, 4.09, 24.3], [-6.4, 0.5, 24.3], [-6.03, 5.97, 25.1], [-6.96, 2.4, 24.65], [-6.28, 5.63, 48.5], [-8.75, 5.82, 49.3], [-9.37, 4.79, 46.91], [-8.53, 2.29, 46.76], [-9.33, 1.04, 44.6], [-8.61, 5.98, 44.64], [-9.39, 4.77, 42.43], [-1.77, 4.76, 42.43], [-9.33, 1.05, 40.24], [-8.6, 6.0, 40.24], [-9.39, 4.77, 38.04], [-1.77, 4.76, 38.04], [-9.33, 1.05, 35.85], [-8.6, 6.0, 35.85], [-9.39, 4.77, 33.66], [-1.77, 4.76, 33.66], [-9.35, 1.04, 31.49], [-8.57, 6.01, 31.5], [-9.34, 4.83, 29.27], [-1.72, 4.82, 29.35], [-9.52, 0.7, 27.61], [-8.82, 5.79, 26.91], [-2.83, 3.15, 48.5], [-5.3, 3.34, 49.3], [-5.92, 2.31, 46.91], [-5.21, 7.25, 46.76], [-6.01, 6.0, 44.6], [-5.17, 3.5, 44.64], [-5.94, 2.29, 42.43], [-8.54, 2.28, 42.43], [-6.0, 6.01, 40.24], [-5.15, 3.52, 40.24], [-5.94, 2.29, 38.04], [-8.54, 2.28, 38.04], [-6.0, 6.01, 35.85], [-5.15, 3.52, 35.85], [-5.94, 2.29, 33.66], [-8.54, 2.28, 33.66], [-5.97, 6.02, 31.42], [-5.15, 3.52, 31.49], [-5.9, 2.27, 29.29], [-8.5, 2.32, 29.37], [-6.22, 5.76, 27.08], [-5.14, 3.39, 27.1], [-9.6, 0.68, 48.5], [-1.85, 0.87, 49.3], [-2.6, 7.27, 46.91], [-1.76, 4.77, 46.76], [-2.56, 3.52, 44.6], [-1.72, 1.02, 44.64], [-2.62, 7.25, 42.43], [-5.21, 7.24, 42.43], [-2.56, 3.53, 40.24], [-1.71, 1.05, 40.24], [-2.62, 7.25, 38.04], [-5.21, 7.24, 38.04], [-2.56, 3.53, 35.85], [-1.71, 1.05, 35.85], [-2.62, 7.25, 33.66], [-5.21, 7.24, 33.66], [-2.56, 3.54, 31.47], [-1.73, 1.04, 31.45], [-2.65, 7.26, 29.21], [-5.25, 7.21, 29.16], [-2.57, 3.55, 27.24], [-1.77, 1.08, 27.02]], "relaxed_positions_A": [[-3.29, 4.35, 6.77], [-3.74, 0.9, 6.7], [-3.51, 6.35, 7.34], [-3.76, 2.64, 7.45], [-5.49, 3.02, 7.86], [-1.76, 6.92, 7.96], [-2.88, 2.36, 9.08], [-4.5, 6.03, 9.09], [-1.08, 6.92, 9.68], [-1.08, 3.19, 9.73], [-0.23, 1.21, 9.93], [-1.99, 5.03, 9.97], [-2.73, 7.32, 10.74], [-4.44, 3.72, 10.78], [-3.61, 1.68, 11.0], [-3.64, 5.41, 11.0], [-0.16, 6.38, 11.53], [-1.89, 2.67, 11.65], [-2.89, 5.33, 12.73], [-4.57, 1.63, 12.83], [-1.09, 2.62, 13.36], [-1.16, 6.33, 13.36], [-0.33, 4.33, 13.57], [-2.02, 0.71, 13.6], [-2.73, 2.98, 14.42], [-4.53, 6.79, 14.46], [-3.71, 4.8, 14.66], [-3.65, 1.08, 14.66], [-0.17, 2.07, 15.2], [-1.98, 5.8, 15.3], [-2.89, 1.0, 16.39], [-4.69, 4.73, 16.49], [-1.22, 5.72, 17.03], [-1.16, 2.0, 17.03], [-0.33, 0.0, 17.23], [-2.14, 3.81, 17.26], [-2.85, 6.08, 18.09], [-4.53, 2.46, 18.12], [-3.71, 0.46, 18.33], [-3.77, 4.18, 18.33], [-0.29, 5.17, 18.86], [-1.98, 1.47, 18.96], [-2.97, 4.1, 20.03], [-4.66, 0.44, 20.16], [-1.24, 5.11, 20.68], [-1.18, 1.4, 20.67], [-0.43, 3.12, 20.87], [-2.24, 6.92, 20.94], [-2.76, 1.75, 21.87], [-4.67, 5.54, 21.75], [-3.77, 3.57, 21.92], [-3.9, 7.24, 21.96], [-0.23, 0.92, 22.49], [-2.11, 4.59, 22.6], [-3.25, 7.21, 23.71], [-4.6, 3.55, 23.74], [-1.05, 4.74, 24.14], [-1.45, 0.7, 24.11], [-0.61, 6.52, 24.46], [-2.02, 4.14, 25.55], [-8.39, 4.35, 6.77], [-8.85, 0.9, 6.7], [-8.62, 6.35, 7.34], [-8.87, 2.64, 7.45], [-0.38, 3.02, 7.86], [-6.87, 6.92, 7.96], [-7.98, 2.36, 9.08], [-9.61, 6.03, 9.09], [-6.19, 6.92, 9.68], [-6.19, 3.19, 9.73], [-5.34, 1.21, 9.93], [-7.1, 5.03, 9.97], [-7.84, 7.32, 10.74], [-9.55, 3.72, 10.78], [-8.72, 1.68, 11.0], [-8.75, 5.41, 11.0], [-5.27, 6.38, 11.53], [-7.0, 2.67, 11.65], [-7.99, 5.33, 12.73], [-9.68, 1.63, 12.83], [-6.2, 2.62, 13.36], [-6.26, 6.33, 13.36], [-5.44, 4.33, 13.57], [-7.13, 0.71, 13.6], [-7.83, 2.98, 14.42], [-9.64, 6.79, 14.46], [-8.82, 4.8, 14.66], [-8.76, 1.08, 14.66], [-5.28, 2.07, 15.2], [-7.09, 5.8, 15.3], [-7.99, 1.0, 16.39], [-9.8, 4.73, 16.49], [-6.32, 5.72, 17.03], [-6.26, 2.0, 17.03], [-5.44, 0.0, 17.23], [-7.25, 3.81, 17.26], [-7.96, 6.08, 18.09], [-9.64, 2.46, 18.12], [-8.82, 0.46, 18.33], [-8.88, 4.18, 18.33], [-5.4, 5.17, 18.86], [-7.09, 1.47, 18.96], [-8.14, 4.11, 20.07], [-9.81, 0.37, 20.13], [-6.41, 5.06, 20.71], [-6.34, 1.37, 20.69], [-5.55, 3.08, 20.9], [-7.38, 6.88, 20.91], [-7.96, 1.74, 21.71], [-9.81, 5.54, 21.9], [-8.94, 3.52, 22.08], [-8.98, 7.27, 22.02], [-5.44, 0.74, 22.55], [-7.18, 4.49, 22.71], [-8.18, 7.21, 23.66], [-9.93, 3.49, 23.84], [-6.23, 4.05, 24.32], [-6.38, 0.46, 24.33], [-6.04, 5.94, 25.08], [-6.99, 2.37, 24.62], [-6.27, 5.64, 48.49], [-8.74, 5.83, 49.29], [-9.36, 4.8, 46.91], [-8.53, 2.3, 46.76], [-9.33, 1.05, 44.59], [-8.61, 5.99, 44.64], [-9.38, 4.78, 42.42], [-1.76, 4.77, 42.42], [-9.32, 1.06, 40.23], [-8.6, 6.01, 40.23], [-9.38, 4.78, 38.04], [-1.76, 4.77, 38.04], [-9.32, 1.06, 35.84], [-8.6, 6.01, 35.84], [-9.38, 4.78, 33.65], [-1.76, 4.77, 33.65], [-9.35, 1.04, 31.49], [-8.56, 6.01, 31.48], [-9.36, 4.82, 29.29], [-1.74, 4.82, 29.34], [-9.48, 0.69, 27.55], [-8.84, 5.72, 26.88], [-2.83, 3.16, 48.49], [-5.29, 3.35, 49.29], [-5.92, 2.32, 46.91], [-5.2, 7.25, 46.76], [-6.01, 6.0, 44.59], [-5.16, 3.51, 44.64], [-5.94, 2.3, 42.42], [-8.53, 2.29, 42.42], [-6.0, 6.02, 40.23], [-5.15, 3.53, 40.23], [-5.94, 2.3, 38.04], [-8.53, 2.29, 38.04], [-6.0, 6.02, 35.84], [-5.15, 3.53, 35.84], [-5.94, 2.3, 33.65], [-8.53, 2.29, 33.65], [-5.96, 6.03, 31.42], [-5.15, 3.53, 31.48], [-5.93, 2.27, 29.31], [-8.52, 2.31, 29.34], [-6.24, 5.74, 27.1], [-5.16, 3.37, 27.1], [-9.6, 0.68, 48.49], [-1.85, 0.87, 49.29], [-2.59, 7.28, 46.91], [-1.76, 4.77, 46.76], [-2.56, 3.52, 44.59], [-1.72, 1.03, 44.64], [-2.61, 7.26, 42.42], [-5.21, 7.25, 42.42], [-2.55, 3.54, 40.23], [-1.7, 1.05, 40.23], [-2.61, 7.26, 38.04], [-5.21, 7.25, 38.04], [-2.55, 3.54, 35.84], [-1.7, 1.05, 35.84], [-2.61, 7.26, 33.65], [-5.21, 7.25, 33.65], [-2.56, 3.54, 31.48], [-1.74, 1.05, 31.44], [-2.65, 7.26, 29.24], [-5.25, 7.22, 29.14], [-2.58, 3.52, 27.25], [-1.76, 1.06, 27.01]], "largest_force_eV_per_A": 0.008}, "notes_on_the_results": {"warnings": ["The joined cell has rearranged, moving an atom of O in ScTaO₄ by 1.8 Å, and another search could end elsewhere.", "The crystals have begun to react or mix, and the values include that. These atoms have lost at least half of their shortest bonds to their own crystal, and are bonded to the other: 1 O of ScTaO₄ (from Sc to Ga)."]}, "run_times": ["structure search with the learned potential PET-MAD and D3 (186 atoms): 415 s on 16 vCPUs (AMD EPYC).", "r²SCAN+rVV10 potentials and edges of a bulk crystal in our DFT code, 2 runs (2 to 12 atoms): 4 to 5 s each on 16 vCPUs (AMD EPYC).", "HSE06 band edges of a bulk crystal in our DFT code, 2 runs (2 to 12 atoms): 8 to 11 s each on 16 vCPUs (AMD EPYC).", "r²SCAN+rVV10 relaxation of a slab in our DFT code, 3 runs (66 to 186 atoms): 58 to 1,285 s each on 16 vCPUs (AMD EPYC, Intel Xeon).", "r²SCAN+rVV10 single point of a slab in our DFT code, 3 runs (66 to 186 atoms): 53 to 329 s each on 16 vCPUs (AMD EPYC, Intel Xeon)."]}